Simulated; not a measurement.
{"series": "Adsorption of compounds of Zr on chlorinated rutile TiO₂(110), with 2.6 terminal Cl and 2.6 bridging Cl per nm²", "what_changes": "the ligands", "about": "These values are gathered from the members' own records, and the series may have further members that aren't given here. A pair of members is compared in the methods that have both. The methods disagree on it if two put it in opposite orders, each by more than any stated margin, and it's otherwise too close to tell if one is within that margin. Signs are counted likewise. A percentage is null where the mean size is within the margin. Agreement between methods doesn't show that they're right.", "quantities": [{"quantity": "adsorption energy, in eV", "methods_and_checks": ["Plane-wave PAW DFT, with one adsorbate in a periodic slab's cell. A learned potential proposed the poses, r²SCAN+rVV10 relaxed the best, and the other functionals took its lowest structure, which they relaxed again on metals and left as it was elsewhere, so another form may be lower in them. Each value is for the lowest structure found in which the adsorbate stays whole, counted from the clean slab and the free adsorbate, and is negative for binding. A member that reacted in every start, or in effect in its lowest structure, is missing. Reactions weren't searched for and no barrier was calculated, so a member with no remark on a lower product may be only metastable too. Members can also differ in their cell, as each one's coverage shows, and unlike surfaces in their slab's thickness and in how fully they're ended."], "members": [{"member": "ZrCl4", "note": "0.9 per nm²; Cl bonded to the surface's Ti at 2.51 Å; its class is unchecked against measurements", "r²SCAN+rVV10": -1.1, "rev-vdW-DF2": -0.85, "RPBE-D3": -0.7, "HSE06-D3": -1.34, "ωB97M-V": -1.18}, {"member": "Zr(NMe2)4", "note": "0.9 per nm²; Zr bonded to the surface's Cl at 2.60 Å; the search also met a lower product of a reaction, at -2.21 eV in r²SCAN+rVV10; that product may have a partly filled band, so its energy may depend more than usual on the coverage; its class is unchecked against measurements; its own record has a doubt", "rev-vdW-DF2": -1.25, "RPBE-D3": -1.3, "HSE06-D3": -1.26}, {"member": "ZrCp(NMe2)3", "note": "0.9 per nm²; no bond to the surface; its class is unchecked against measurements; its own record has a doubt", "r²SCAN+rVV10": -1.37, "rev-vdW-DF2": -1.22, "RPBE-D3": -1.3, "HSE06-D3": -1.33}, {"member": "Zr(NEtMe)4", "note": "0.4 per nm²; Zr bonded to the surface's Cl at 2.76 Å; its class is unchecked against measurements; its own record has a doubt", "rev-vdW-DF2": -1.42, "RPBE-D3": -1.49}]}]}